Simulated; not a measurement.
{"series": "Guests on S's site in Ge4SeS3 (P-1)", "what_changes": "the guest", "about": "These values are gathered from the members' own records, and the series may have further members that aren't given here. A pair of members is compared in the methods that have both. The methods disagree on it if two put it in opposite orders, each by more than any stated margin, and it's otherwise too close to tell if one is within that margin. Signs are counted likewise. A percentage is null where the mean size is within the margin. Agreement between methods doesn't show that they're right.", "quantities": [{"quantity": "the donor level, at which it stops being positive, in eV below the conduction-band bottom", "methods_and_checks": ["Each member is one guest atom in a supercell at one k-point, corrected for the cell's size, and usually by a larger cell in r²SCAN, which in narrow gaps has four. With VASP its structures were searched for in PBEsol and relaxed in r²SCAN, with rVV10 where that is named. The hybrids HSE06 and DD-RSH-CAM, in our DFT code, start mainly from those and from each other's, and r²SCAN's levels are set against HSE06's band edges, so the three aren't independent. Spin–orbit coupling is left out. Where an element has several sites, members may be on different ones. A value that isn't settled is left out, and the members' own records have further doubts. On 104 measured levels r²SCAN was 14% of the gap off on average, which passed our mark. It missed on 3d metals on a site and in Ge. On 105 measured levels HSE06 was 13% of the gap off on average, which passed our mark. It missed on 3d metals on a site, on interstitials and in Ge. On 98 measured levels DD-RSH-CAM was 16% of the gap off on average, which passed our mark. It missed on 3d metals on a site, on interstitials, in Ge, on single acceptors, on interstitial hydrogen and on 3d metals. The tests of the method as it's run here weren't blind: the calculation, and our rules for which values count, were refined after results on those cases had been seen, though nothing was fitted to them. In earlier blind tests against measurement, all three passed our mark on hydrogen and missed it on single donors, and r²SCAN passed it on 3d metals and missed it on single acceptors. A level in the gap is never negative, so the tally of signs says nothing here."], "members": [{"member": "C", "note": "It is (+4/0) in HSE06 and DD-RSH-CAM. None was found in r²SCAN+rVV10.", "HSE06": 1.59, "DD-RSH-CAM": 1.5}, {"member": "N", "note": "None is counted, though there may be one, in r²SCAN+rVV10 and HSE06. It isn't settled in DD-RSH-CAM."}, {"member": "O", "note": "None is counted, though there may be one, in each method."}, {"member": "F", "note": "It is (+1/−1) in each method.", "r²SCAN+rVV10": 0.71, "HSE06": 0.62, "DD-RSH-CAM": 0.6}, {"member": "Si", "note": "It is (+2/0) in r²SCAN+rVV10. It isn't settled in DD-RSH-CAM.", "r²SCAN+rVV10": 1.34, "HSE06": 1.27}, {"member": "P", "note": "A spread carrier makes it less sure in HSE06. None was found in r²SCAN+rVV10 and DD-RSH-CAM.", "HSE06": 1.63}, {"member": "Cl", "note": "It is (+1/−1) in each method.", "r²SCAN+rVV10": 0.31, "HSE06": 0.29, "DD-RSH-CAM": 0.24}, {"member": "As", "note": "It is (+1/−1) in r²SCAN+rVV10.", "r²SCAN+rVV10": 1.51, "HSE06": 1.53, "DD-RSH-CAM": 1.47}, {"member": "Br", "note": "It is (+1/−1) in each method.", "r²SCAN+rVV10": 0.22, "HSE06": 0.2, "DD-RSH-CAM": 0.15}, {"member": "Sn", "note": "It isn't settled in HSE06 and DD-RSH-CAM.", "r²SCAN+rVV10": 1.3}, {"member": "Sb", "note": "It is (+1/−1) in r²SCAN+rVV10.", "r²SCAN+rVV10": 1.32, "HSE06": 1.41, "DD-RSH-CAM": 1.33}, {"member": "Te", "note": "None was found in each method."}, {"member": "I", "note": "A hydrogen-like model gives it in r²SCAN+rVV10. A spread carrier makes it less sure in HSE06 and DD-RSH-CAM.", "r²SCAN+rVV10": 0.03, "HSE06": 0.2, "DD-RSH-CAM": 0.23}, {"member": "Bi", "note": "It isn't settled in r²SCAN+rVV10.", "HSE06": 1.36, "DD-RSH-CAM": 1.25}], "agreement": {"margin": 0.05, "all methods": {"on_each_member's_sign": {"agree": 8, "disagree": 0, "too_close_to_tell": 1}, "on_each_pair's_order": {"agree": 29, "disagree": 1, "too_close_to_tell": 4}}, "DD-RSH-CAM against HSE06": {"on_each_member's_sign": {"agree": 8, "disagree": 0}, "on_each_pair's_order": {"agree": 24, "disagree": 0, "too_close_to_tell": 4}, "mean_difference": -0.0538, "mean_absolute_difference_as_percent_of_the_mean_size": 6.8, "mean_absolute_difference_in_changes_between_members_as_percent_of_their_mean_size": 7.0}, "r²SCAN+rVV10 against HSE06": {"on_each_member's_sign": {"agree": 6, "disagree": 0, "too_close_to_tell": 1}, "on_each_pair's_order": {"agree": 19, "disagree": 0, "too_close_to_tell": 2}, "mean_difference": -0.0114, "mean_absolute_difference_as_percent_of_the_mean_size": 8.7, "mean_absolute_difference_in_changes_between_members_as_percent_of_their_mean_size": 15.4}}}, {"quantity": "the acceptor level, at which it turns negative, in eV above the valence-band top", "methods_and_checks": ["Each member is one guest atom in a supercell at one k-point, corrected for the cell's size, and usually by a larger cell in r²SCAN, which in narrow gaps has four. With VASP its structures were searched for in PBEsol and relaxed in r²SCAN, with rVV10 where that is named. The hybrids HSE06 and DD-RSH-CAM, in our DFT code, start mainly from those and from each other's, and r²SCAN's levels are set against HSE06's band edges, so the three aren't independent. Spin–orbit coupling is left out. Where an element has several sites, members may be on different ones. A value that isn't settled is left out, and the members' own records have further doubts. On 104 measured levels r²SCAN was 14% of the gap off on average, which passed our mark. It missed on 3d metals on a site and in Ge. On 105 measured levels HSE06 was 13% of the gap off on average, which passed our mark. It missed on 3d metals on a site, on interstitials and in Ge. On 98 measured levels DD-RSH-CAM was 16% of the gap off on average, which passed our mark. It missed on 3d metals on a site, on interstitials, in Ge, on single acceptors, on interstitial hydrogen and on 3d metals. The tests of the method as it's run here weren't blind: the calculation, and our rules for which values count, were refined after results on those cases had been seen, though nothing was fitted to them. In earlier blind tests against measurement, all three passed our mark on hydrogen and missed it on single donors, and r²SCAN passed it on 3d metals and missed it on single acceptors. A level in the gap is never negative, so the tally of signs says nothing here."], "members": [{"member": "C", "r²SCAN+rVV10": 0.19, "HSE06": 0.32, "DD-RSH-CAM": 0.26}, {"member": "N", "note": "It rests on a trapped carrier's orbital in r²SCAN+rVV10. It isn't settled in DD-RSH-CAM.", "r²SCAN+rVV10": 0.22, "HSE06": 0.15}, {"member": "O", "note": "It is (0/−2) in each method.", "r²SCAN+rVV10": 1.46, "HSE06": 1.53, "DD-RSH-CAM": 1.48}, {"member": "F", "note": "It is (+1/−1) in each method.", "r²SCAN+rVV10": 0.91, "HSE06": 1.02, "DD-RSH-CAM": 0.97}, {"member": "Si", "note": "It is (0/−2) in HSE06 and DD-RSH-CAM.", "r²SCAN+rVV10": 0.59, "HSE06": 0.69, "DD-RSH-CAM": 0.69}, {"member": "P", "note": "It is probably shallower than is given in r²SCAN+rVV10. A spread carrier makes it less sure in HSE06 and DD-RSH-CAM.", "r²SCAN+rVV10": 0.07, "HSE06": 0.17, "DD-RSH-CAM": 0.23}, {"member": "Cl", "note": "It is (+1/−1) in each method.", "r²SCAN+rVV10": 1.31, "HSE06": 1.35, "DD-RSH-CAM": 1.33}, {"member": "As", "note": "It is (+1/−1) in r²SCAN+rVV10.", "r²SCAN+rVV10": 0.11, "HSE06": 0.23, "DD-RSH-CAM": 0.27}, {"member": "Br", "note": "It is (+1/−1) in each method.", "r²SCAN+rVV10": 1.4, "HSE06": 1.44, "DD-RSH-CAM": 1.42}, {"member": "Sn", "r²SCAN+rVV10": 0.82, "HSE06": 0.9, "DD-RSH-CAM": 0.9}, {"member": "Sb", "note": "It is (+1/−1) in r²SCAN+rVV10.", "r²SCAN+rVV10": 0.29, "HSE06": 0.43, "DD-RSH-CAM": 0.45}, {"member": "Te", "note": "None was found in each method."}, {"member": "I", "note": "None is counted, though there may be one, in each method."}, {"member": "Bi", "r²SCAN+rVV10": 0.53, "HSE06": 0.52, "DD-RSH-CAM": 0.54}], "agreement": {"margin": 0.05, "all methods": {"on_each_member's_sign": {"agree": 12, "disagree": 0}, "on_each_pair's_order": {"agree": 60, "disagree": 1, "too_close_to_tell": 5}}, "HSE06 against r²SCAN+rVV10": {"on_each_member's_sign": {"agree": 12, "disagree": 0}, "on_each_pair's_order": {"agree": 62, "disagree": 1, "too_close_to_tell": 3}, "mean_difference": 0.0708, "mean_absolute_difference_as_percent_of_the_mean_size": 12.8, "mean_absolute_difference_in_changes_between_members_as_percent_of_their_mean_size": 11.5}, "DD-RSH-CAM against r²SCAN+rVV10": {"on_each_member's_sign": {"agree": 11, "disagree": 0}, "on_each_pair's_order": {"agree": 52, "disagree": 0, "too_close_to_tell": 3}, "mean_difference": 0.0782, "mean_absolute_difference_as_percent_of_the_mean_size": 11.2, "mean_absolute_difference_in_changes_between_members_as_percent_of_their_mean_size": 11.2}}}, {"quantity": "formation energy from the elements at 0 K, with the Fermi level in mid-gap, in eV", "methods_and_checks": ["The guest comes from its element at 0 K, and any atom that it replaces returns to its own, so no compound limits their chemical potentials. The Fermi level is in the middle of HSE06's gap, and each method has its own lowest charge there. The elements have r²SCAN's structures and magnetic orders in each method, but for weak moments and moves worth under 0.05 eV, and any change that r²SCAN found in a larger supercell is added in each. Unless it's noted otherwise, the r²SCAN and rev-vdW-DF2 values are VASP's, shifted by our DFT code's difference from it on single points in r²SCAN. The HSE06 value comes from the same code and supercells as its levels, with no dispersion forces. The rev-vdW-DF2 value comes from single points in VASP on r²SCAN's structures and spins, at each charge within 0.5 eV of the lowest in r²SCAN. HSE06's and rev-vdW-DF2's formation energies haven't been checked against measurements."], "members": [{"member": "C", "r²SCAN+rVV10": 3.24, "HSE06": 3.31, "rev-vdW-DF2": 3.31}, {"member": "N", "r²SCAN+rVV10": 1.43, "HSE06": 1.62, "rev-vdW-DF2": 1.55}, {"member": "O", "r²SCAN+rVV10": -1.24, "HSE06": -1.15, "rev-vdW-DF2": -1.26}, {"member": "F", "r²SCAN+rVV10": -1.31, "HSE06": -1.36, "rev-vdW-DF2": -1.42}, {"member": "Si", "r²SCAN+rVV10": 2.37, "HSE06": 2.37, "rev-vdW-DF2": 2.4}, {"member": "P", "r²SCAN+rVV10": 0.89, "HSE06": 0.86, "rev-vdW-DF2": 0.94}, {"member": "Cl", "r²SCAN+rVV10": 0.01, "HSE06": 0.16, "rev-vdW-DF2": -0.09}, {"member": "As", "r²SCAN+rVV10": 1.01, "HSE06": 0.98, "rev-vdW-DF2": 1.04}, {"member": "Br", "r²SCAN+rVV10": 0.59, "HSE06": 0.51, "rev-vdW-DF2": 0.5}, {"member": "Sn", "r²SCAN+rVV10": 2.47, "rev-vdW-DF2": 2.35}, {"member": "Sb", "r²SCAN+rVV10": 1.56, "HSE06": 1.52, "rev-vdW-DF2": 1.58}, {"member": "Te", "r²SCAN+rVV10": 0.77, "HSE06": 0.68, "rev-vdW-DF2": 0.78}, {"member": "I", "r²SCAN+rVV10": 1.21, "HSE06": 1.12, "rev-vdW-DF2": 1.07}, {"member": "Bi", "r²SCAN+rVV10": 1.97, "HSE06": 1.95, "rev-vdW-DF2": 1.94}], "agreement": {"margin": 0.1, "all methods": {"on_each_member's_sign": {"agree": 13, "disagree": 0, "too_close_to_tell": 1}, "on_each_pair's_order": {"agree": 86, "disagree": 0, "too_close_to_tell": 5}}, "rev-vdW-DF2 against r²SCAN+rVV10": {"on_each_member's_sign": {"agree": 13, "disagree": 0, "too_close_to_tell": 1}, "on_each_pair's_order": {"agree": 86, "disagree": 0, "too_close_to_tell": 5}, "mean_difference": -0.02, "mean_absolute_difference_as_percent_of_the_mean_size": 4.7, "mean_absolute_difference_in_changes_between_members_as_percent_of_their_mean_size": 6.3}, "HSE06 against r²SCAN+rVV10": {"on_each_member's_sign": {"agree": 12, "disagree": 0, "too_close_to_tell": 1}, "on_each_pair's_order": {"agree": 76, "disagree": 0, "too_close_to_tell": 2}, "mean_difference": 0.00538, "mean_absolute_difference_as_percent_of_the_mean_size": 5.3, "mean_absolute_difference_in_changes_between_members_as_percent_of_their_mean_size": 6.9}}}, {"quantity": "its charge with the Fermi level in mid-gap", "methods_and_checks": ["Each member is one guest atom in a supercell at one k-point, corrected for the cell's size, and usually by a larger cell in r²SCAN, which in narrow gaps has four. With VASP its structures were searched for in PBEsol and relaxed in r²SCAN, with rVV10 where that is named. The hybrids HSE06 and DD-RSH-CAM, in our DFT code, start mainly from those and from each other's, and r²SCAN's levels are set against HSE06's band edges, so the three aren't independent. Spin–orbit coupling is left out. Where an element has several sites, members may be on different ones. A value that isn't settled is left out, and the members' own records have further doubts. On 104 measured levels r²SCAN was 14% of the gap off on average, which passed our mark. It missed on 3d metals on a site and in Ge. On 105 measured levels HSE06 was 13% of the gap off on average, which passed our mark. It missed on 3d metals on a site, on interstitials and in Ge. On 98 measured levels DD-RSH-CAM was 16% of the gap off on average, which passed our mark. It missed on 3d metals on a site, on interstitials, in Ge, on single acceptors, on interstitial hydrogen and on 3d metals. The tests of the method as it's run here weren't blind: the calculation, and our rules for which values count, were refined after results on those cases had been seen, though nothing was fitted to them. In earlier blind tests against measurement, all three passed our mark on hydrogen and missed it on single donors, and r²SCAN passed it on 3d metals and missed it on single acceptors. In the tallies, a charge of 0 or two equal charges count as too close to tell."], "members": [{"member": "C", "r²SCAN+rVV10": -2.0, "HSE06": -2.0, "DD-RSH-CAM": -2.0}, {"member": "N", "r²SCAN+rVV10": -1.0, "HSE06": -1.0}, {"member": "O", "r²SCAN+rVV10": 0.0, "HSE06": 0.0, "DD-RSH-CAM": 0.0}, {"member": "F", "r²SCAN+rVV10": 1.0, "HSE06": 1.0, "DD-RSH-CAM": 1.0}, {"member": "Si", "r²SCAN+rVV10": -2.0, "HSE06": -2.0}, {"member": "P", "r²SCAN+rVV10": -1.0, "HSE06": -1.0, "DD-RSH-CAM": -1.0}, {"member": "Cl", "r²SCAN+rVV10": 1.0, "HSE06": 1.0, "DD-RSH-CAM": 1.0}, {"member": "As", "r²SCAN+rVV10": -1.0, "HSE06": -1.0, "DD-RSH-CAM": -1.0}, {"member": "Br", "r²SCAN+rVV10": 1.0, "HSE06": 1.0, "DD-RSH-CAM": 1.0}, {"member": "Sn", "r²SCAN+rVV10": 0.0}, {"member": "Sb", "r²SCAN+rVV10": -1.0, "HSE06": -1.0, "DD-RSH-CAM": -1.0}, {"member": "Te", "r²SCAN+rVV10": 0.0, "HSE06": 0.0, "DD-RSH-CAM": 0.0}, {"member": "I", "r²SCAN+rVV10": 1.0, "HSE06": 1.0, "DD-RSH-CAM": 1.0}, {"member": "Bi", "r²SCAN+rVV10": -1.0, "HSE06": -1.0, "DD-RSH-CAM": -1.0}], "agreement": {"all methods": {"on_each_member's_sign": {"agree": 11, "disagree": 0, "too_close_to_tell": 2}, "on_each_pair's_order": {"agree": 60, "disagree": 0, "too_close_to_tell": 18}}, "HSE06 against r²SCAN+rVV10": {"on_each_member's_sign": {"agree": 11, "disagree": 0, "too_close_to_tell": 2}, "on_each_pair's_order": {"agree": 60, "disagree": 0, "too_close_to_tell": 18}, "mean_difference": 0.0, "mean_absolute_difference_as_percent_of_the_mean_size": 0.0, "mean_absolute_difference_in_changes_between_members_as_percent_of_their_mean_size": 0.0}, "DD-RSH-CAM against r²SCAN+rVV10": {"on_each_member's_sign": {"agree": 9, "disagree": 0, "too_close_to_tell": 2}, "on_each_pair's_order": {"agree": 42, "disagree": 0, "too_close_to_tell": 13}, "mean_difference": 0.0, "mean_absolute_difference_as_percent_of_the_mean_size": 0.0, "mean_absolute_difference_in_changes_between_members_as_percent_of_their_mean_size": 0.0}}}, {"quantity": "the distance from the guest to its nearest atom at that charge, in Å", "methods_and_checks": ["It is VASP's, in the first supercell, after a search in PBEsol, and wasn't checked against measurement. Each functional relaxes from the last one's structure, and stops once it's predicted to gain under 8 meV more (16 in r²SCAN, after its first step), so distances may be a few hundredths of an Å off its own minimum, or still the last one's."], "members": [{"member": "C", "r²SCAN+rVV10": 2.04}, {"member": "N", "r²SCAN+rVV10": 1.93}, {"member": "O", "r²SCAN+rVV10": 2.0}, {"member": "F", "r²SCAN+rVV10": 2.03}, {"member": "Si", "r²SCAN+rVV10": 2.45}, {"member": "P", "r²SCAN+rVV10": 2.43}, {"member": "Cl", "r²SCAN+rVV10": 2.54}, {"member": "As", "r²SCAN+rVV10": 2.51}, {"member": "Br", "r²SCAN+rVV10": 2.68}, {"member": "Sn", "r²SCAN+rVV10": 2.66}, {"member": "Sb", "r²SCAN+rVV10": 2.67}, {"member": "Te", "r²SCAN+rVV10": 2.71}, {"member": "I", "r²SCAN+rVV10": 2.79}, {"member": "Bi", "r²SCAN+rVV10": 2.74}]}]}